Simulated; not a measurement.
{"property": "how strain changes a point defect's energies", "host": "wurtzite GaN", "formula": "GaN", "defect": "Fe on a site of Ga paired with an interstitial Li", "symbol": "Fe_Ga–Li_i", "method": "Plane-wave PAW DFT, in a supercell of 300 sites with one k-point at Γ, Gaussian smearing of 0.01 eV and no symmetry, at 0 K and without vibrations, dispersion or spin–orbit coupling. Each charge starts from its own lowest site, structure and spin, which a search of many sites, rebonded shapes and random moves had found in r²SCAN and HSE06, without strain and with an older build. HSE06 relaxed the atoms to 0.005 eV/Å without strain, and to 0.01 at each strain of the series. DD-r²SCAN and r²SCAN each moved the atoms again, without strain. Each method has its own lattice and elastic constants, and its cutoff's middle is 510 eV in HSE06, 570 eV in DD-r²SCAN and 570 eV in r²SCAN. DD-r²SCAN is a dielectric-dependent global hybrid on r²SCAN, whose 18.4% of exact exchange is the inverse of r²SCAN's optical permittivity. G₀W₀ gives only the slope of the host's gap, on r²SCAN's orbitals and lattice and among 6×6×2 k-points, and warned that its gap or screening isn't converged. Each relaxed cell was searched for lower electronic states, with an open shell's net spin held. A strained one starts from the unstrained structure and magnetic order, so another form may come lower under strain. Dipoles come from the stress less the perfect supercell's, averaged over the defect's own symmetry. Charged formation energies have Kumagai and Oba's correction, with r²SCAN's static permittivity and its slope in the strain. Their dipoles take the band edge's own slope, in place of the program's estimated offset.", "known_error": "Against measurements, and as a share of their mean size, HSE06 missed the volumes of 12 dopants in Si, Ge, GaAs and diamond by 20% on average, the pressure shifts of 16 levels in Si, Ge, GaAs and InP by 19%, and the traceless dipoles of 6 defects in Si and diamond by 26%, with every clear sign right. Most of those levels' shifts are largely the band's own. No other host was checked, and so no oxide or nitride.", "definitions": "Strain and stress are positive in tension. The conventional cell's a lies along x and its b in the plane of x and y, and tensors are listed as xx, yy, zz, yz, xz and xy. The elastic dipole is minus the formation energy's slope in the strain, with the atoms' chemical potentials fixed. The relaxation volume is that energy's slope in the pressure, where 1 Å³ is 6.24 meV/GPa. It's the crystal's change of volume at a fixed number of sites. An atom's listed neighbours are only its nearest, and may leave out bonds that are over about a tenth longer. A charged defect's values depend on where its electrons go, and have the Fermi level tied to the valence band's top unless they name the conduction band. Where a strain splits either edge, dipoles and slopes take its mean, while the series takes the highest valence state and the lowest conduction one. Under biaxial strain the crystal is a film on the named plane with a free face, and under uniaxial stress a bar along the named direction with free sides, both by linear elasticity. Slopes are for the printed orientation under each equivalent plane or direction. The series takes at each sign the one that lowers the energy most, as if the defect could turn. Each charge is oriented and turned by itself, so the difference of two charges' printed slopes needn't be a level's. The values hold only for the printed form and its copies under the host's symmetry. Any form on an unlike site or along an unlike bond (basal instead of along c, or the reverse) wasn't strained, though it can lie close in energy and have slopes of the other sign.", "notes": [], "host_crystal": {"space_group": "P6_3mc", "a_b_c_Å": {"HSE06": [3.185, 3.185, 5.178], "DD-r²SCAN": [3.171, 3.171, 5.157], "r²SCAN": [3.184, 3.184, 5.184]}, "volume_per_atom_Å3": {"HSE06": 11.37, "DD-r²SCAN": 11.23, "r²SCAN": 11.38}, "bulk_modulus_GPa": {"HSE06": 199, "DD-r²SCAN": 209, "r²SCAN": 196}, "elastic_constants_in_HSE06_GPa": {"C11": 368, "C12": 134, "C13": 96, "C33": 402, "C44": 101, "C66": 117}, "band_gap_eV": {"HSE06": 3.22, "DD-r²SCAN": 3.81, "r²SCAN": 2.37}, "gap_under_pressure_meV_per_GPa": {"HSE06": 38.6, "DD-r²SCAN": 37.6, "r²SCAN": 35.7, "G₀W₀": 46.2}, "dipole_to_add_per_unit_charge_for_the_conduction_band_in_HSE06_eV": [5.9, 5.9, 11.2, 0.0, 0.0, 0.0]}, "states": [{"charge": 1, "net_spin_μB": 5, "structure_in_HSE06": {"point_group_within_0.04_Å": "m", "in_words": "One Fe has 4 N at 1.96 to 2.00 Å, and lies on a site of Ga, which in the perfect crystal has 4 neighbours at a mean 1.95 Å. One Li lies between the sites, with 3 N at 1.93 to 1.94 Å and 6 Ga at 2.32 to 2.40 Å. The largest moments, in μB, are 4.05 on Fe, 0.16 on N, 0.16 on N and 0.16 on N.", "nearest_atoms_Å": ["Fe 1.59 0.92 0.69", "Li -1.59 -0.92 -0.68", "N -0.04 -0.02 0.03", "N -3.15 -0.01 0.04", "N -1.58 -2.72 0.04", "N 1.60 0.92 2.65", "N 3.21 0.00 0.06", "N 1.60 2.78 0.06", "Ga -3.26 0.06 -1.97", "Ga -1.58 -2.85 -1.97", "Ga 0.09 0.05 -1.97", "Ga -3.24 -1.87 0.76", "Ga 0.07 -1.87 0.75", "Ga -1.58 1.00 0.75"]}, "Bader_charges_and_volumes_in_HSE06": "Fe +1.62 e and 9.5 Å³; Li +0.85 e and 2.4 Å³; the perfect host's Ga +1.69 e and 9.1 Å³; the perfect host's N -1.69 e and 13.7 Å³", "elastic_dipole_eV": {"HSE06": [8.6, 8.4, 4.7, 0.1, 0.1, 0.1], "DD-r²SCAN": [9.2, 9.0, 5.1, 0.1, 0.1, 0.1], "r²SCAN": [9.0, 8.8, 5.0, 0.1, 0.1, 0.1]}, "relaxation_volume_Å3": {"HSE06": 5.8, "DD-r²SCAN": 5.9, "r²SCAN": 6.2}, "relaxation_volume_with_the_Fermi_level_at_the_conduction_band_Å3": {"HSE06": 12.0, "DD-r²SCAN": 12.0, "r²SCAN": 11.9}, "slopes_of_the_formation_energy": {"meV_per_%_of_biaxial_strain": {"(0 0 1)": {"HSE06": -148, "DD-r²SCAN": -158, "r²SCAN": -154}}, "meV_per_%_of_strain_under_uniaxial_stress": {"[1 0 0], [1 1 0]": {"HSE06": -51, "DD-r²SCAN": -54, "r²SCAN": -53}, "[0 1 0]": {"HSE06": -48, "DD-r²SCAN": -51, "r²SCAN": -50}}}}, {"charge": 0, "net_spin_μB": 4, "structure_in_HSE06": {"point_group_within_0.04_Å": "m", "in_words": "One Fe has 2 N at 1.97 Å, 2 N at 2.15 Å and 1 Li at 2.32 Å, and lies 0.21 Å from a site of Ga, which in the perfect crystal has 4 neighbours at a mean 1.95 Å. One Li lies between the sites, with 3 N at 1.89 to 1.99 Å, 1 Fe at 2.32 Å and 5 Ga at 2.35 to 2.46 Å. The largest moments, in μB, are 3.52 on Fe.", "nearest_atoms_Å": ["Fe -0.82 -0.47 0.68", "Li 0.82 0.47 -0.68", "N 0.99 -1.32 -0.13", "N -0.65 1.52 -0.13", "N -0.67 -0.39 2.64", "N -2.37 -1.37 -0.13", "N 2.46 1.42 -0.10", "Ga 0.94 -1.40 -2.09", "Ga -0.74 1.51 -2.09", "Ga 0.90 2.46 0.60", "Ga 2.57 -0.45 0.60", "Ga 2.56 1.48 -2.09"]}, "Bader_charges_and_volumes_in_HSE06": "Fe +1.20 e and 11.0 Å³; Li +0.84 e and 2.5 Å³", "elastic_dipole_eV": {"HSE06": [8.3, 9.3, 9.1, 0.1, 0.2, -0.9], "DD-r²SCAN": [8.8, 9.8, 9.6, 0.1, 0.2, -0.9], "r²SCAN": [7.8, 9.1, 8.9, 0.0, 0.1, -1.1]}, "relaxation_volume_Å3": {"HSE06": 7.2, "DD-r²SCAN": 7.2, "r²SCAN": 7.0}, "slopes_of_the_formation_energy": {"meV_per_%_of_biaxial_strain": {"(0 0 1)": {"HSE06": -132, "DD-r²SCAN": -139, "r²SCAN": -127}}, "meV_per_%_of_strain_under_uniaxial_stress": {"[1 0 0], [1 1 0]": {"HSE06": -38, "DD-r²SCAN": -40, "r²SCAN": -34}, "[0 1 0]": {"HSE06": -59, "DD-r²SCAN": -61, "r²SCAN": -59}}}}], "levels": [{"transition": "(+1/0)", "above_the_valence_band_eV": {"HSE06": 1.99, "DD-r²SCAN": 2.35, "r²SCAN": 1.71}, "growth_of_its_distance_from_the_valence_band_meV_per_GPa": {"HSE06": 8, "DD-r²SCAN": 8, "r²SCAN": 5}, "growth_of_its_distance_from_the_conduction_band_meV_per_GPa": {"HSE06": 30, "DD-r²SCAN": 30, "r²SCAN": 31}}], "agreement_of_the_methods": "Each of the defect's volumes and slopes has 3 methods. Of the 11 that aren't close to zero, they agree on every sign, and their range is a median 6% of the largest size. They agree on the order of the charges' volumes.", "series_in_HSE06": {"hydrostatic_pressure": {"volume_change_%": [-1.5, 0.0, 1.5], "pressure_GPa": [3.09, 0.0, -2.88], "band_gap_eV": [3.341, 3.225, 3.11], "charge_+1": {"change_in_formation_energy_meV": [110, 0, -107], "the_same_at_the_conduction_band_meV": [226, 0, -222], "mean_distance_from_Fe_to_its_4_nearest_N_Å": [1.962, 1.972, 1.981], "mean_distance_from_Li_to_its_3_nearest_N_Å": [1.931]}, "charge_0": {"change_in_formation_energy_meV": [135, 0, -132], "mean_distance_from_Fe_to_its_4_nearest_N_Å": [2.049, 2.061, 2.074], "mean_distance_from_Li_to_its_3_nearest_N_Å": [1.912, 1.919, 1.926]}, "(+1/0)_above_the_valence_band_eV": [2.011, 1.96]}, "biaxial_strain_on_(0 0 1)": {"strain_%": [-2.0, -1.0, 0.0, 1.0, 2.0], "stress_GPa": [-9.77, -4.71, 0.0, 4.37, 8.4], "volume_change_per_unit_strain": 1.52, "band_gap_eV": [3.321, 3.282, 3.225, 3.094, 2.944], "rise_of_the_valence_top_beyond_its_mean_slope_meV": [15, 4, 0, 62, 137], "charge_+1": {"change_in_formation_energy_meV": [307, 150, 0, -86, -160], "the_same_at_the_conduction_band_meV": [403, 208, 0, -217, -441], "mean_distance_from_Fe_to_its_4_nearest_N_Å": [1.95, 1.961, 1.972, 1.982, 1.994], "mean_distance_from_Li_to_its_3_nearest_N_Å": [1.903, 1.919, 1.954, 1.97]}, "charge_0": {"change_in_formation_energy_meV": [258, 130, 0, -133, -268], "mean_distance_from_Fe_to_its_4_nearest_N_Å": [2.038, 2.049, 2.061, 2.074, 2.087], "mean_distance_from_Li_to_its_3_nearest_N_Å": [1.883, 1.901, 1.919, 1.955]}}, "uniaxial_stress_along_[1 0 0]_unless_another_is_named": {"strain_%": [-1.0, 0.0, 1.0], "stress_GPa": [-3.15, 0.0, 3.02], "volume_change_per_unit_strain": 0.52, "band_gap_eV": [3.206, 3.225, 3.166], "rise_of_the_valence_top_beyond_its_mean_slope_meV": [39, 0, 36], "charge_+1": {"direction": ["[0 1 0]", null, "[1 0 0]"], "change_in_formation_energy_meV": [86, 0, -16], "the_same_at_the_conduction_band_meV": [67, 0, -75], "mean_distance_from_Fe_to_its_4_nearest_N_Å": [1.968, 1.972, 1.975], "mean_distance_from_Li_to_its_3_nearest_N_Å": [1.931]}, "charge_0": {"direction": ["[1 0 0]", null, "[0 1 0]"], "change_in_formation_energy_meV": [37, 0, -59], "mean_distance_from_Fe_to_its_4_nearest_N_Å": [2.057, 2.061, 2.065], "mean_distance_from_Li_to_its_3_nearest_N_Å": [1.915, 1.919, 1.928]}}}, "run_times": ["HSE06 relaxation and search for lower states of the perfect supercell, in the DFT code (300 atoms): 44 s on one H100.", "HSE06 relaxation and search for lower states, in the DFT code, 2 runs (301 atoms): 50 to 78 s each on one H100.", "HSE06 relaxations and searches for lower states under strain of the perfect supercell, in the DFT code, 4 runs (300 atoms): 83 to 145 s each on one H200.", "HSE06 relaxations and searches for lower states under strain, in the DFT code, 2 runs (301 atoms): 310 to 419 s each on one H100.", "DD-r²SCAN relaxation and search for lower states of the perfect supercell, in the DFT code (300 atoms): 58 s on one H200.", "DD-r²SCAN relaxation and search for lower states, in the DFT code, 2 runs (301 atoms): 63 to 97 s each on one H100.", "r²SCAN relaxation and search for lower states of the perfect supercell, in the DFT code (300 atoms): 103 s on 32 vCPUs (AMD EPYC).", "r²SCAN relaxation and search for lower states, in the DFT code, 2 runs (301 atoms): 220 to 328 s each on 32 vCPUs (AMD EPYC 9755)."]}